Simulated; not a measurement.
{"material": "I-42d CdGeAs₂(100) on Pnnm FeSe₂(101)", "family": "junctions of semiconductors and insulators", "design": {"substrate": "FeSe2", "film": "CdGeAs2", "fit": 1}, "method": "One abrupt interface between two stoichiometric slabs in vacuum, at 0 K, with the film strained to the substrate. Indices are on the axes of each space group's standard setting. Each crystal was relaxed beforehand in r²SCAN+rVV10 in VASP. The learned potential PET-MAD ranked its faces and endings, and with D3 chose the arrangement, and but for magnetic metals and some other magnets set the film's thinning and inner displacements and each slab's far face, which DFT holds as they are. r²SCAN+rVV10 in our DFT code (PAW, 480 eV, dipole correction) relaxed up to 6 Å on each side of the interface, and the same atoms of each slab alone, for up to three pairs of endings. The values are those of the pair with the highest work of separation less the cost of its two cuts, which is the potential's less what the bare slabs gain in DFT. Band edges are those of the unstrained bulk crystals in HSE06, plus any spin–orbit shift, lined up by the atoms' potentials in each slab's middle, and followed to the interface along any field there. The spin–orbit shifts of CdGeAs₂ are HSE06's own, on that build. They're how far the whole zone's edges move, against the mean potential, when the coupling is turned on. The spin–orbit shifts of FeSe₂ are from r²SCAN in VASP.", "check_against_measurements": {"summary": "The valence offsets were compared with published measurements on 103 pairs, whatever face was measured, and the conduction offsets on 40, many of them derived from measured gaps. They were 0.91 and 0.93 eV off (root mean square). Half of the valence offsets were within 0.38 eV, but 19 missed by over 1 eV, and the worst by 3.9 eV. Sorted afterwards, those with a face that is said to be made neutral by a partly filled plane, or with a warning of a field, did no better than predicting no change, and those with a gap of over 6 eV were about 1.2 eV off. The work and the dipole are unchecked. About a fifth of the library was added after this comparison: most of its magnets, ordered alloys and semimetals, every crystal of over 24 atoms, and those with Pr, Nd or a noble gas.", "properties": {"valence offset": {"bar": "missed, with a mean error in a change of 0.92 eV, against a bar of 0.35 and 1.76 for predicting no change", "least_change_taken_as_resolved": "0.95 eV"}, "conduction offset": {"bar": "missed, with a mean error in a change of 0.70 eV, against a bar of 0.35 and 1.42 for predicting no change", "least_change_taken_as_resolved": "0.95 eV"}}}, "known_limit": "Our DFT code often warns that a k-mesh, which is shifted off Γ, lacks the crystal's symmetry. For 107 bulk crystals with that warning, the HSE06 gaps were within 0.1 eV of VASP's. Its effect on the slabs is untested.", "warnings": ["Nothing tests how far the two crystals would react in time, or whether this interface could be grown. Other faces, endings or oxygen contents can give very different values."], "caution": "Some of these results are doubtful; see the notes after them.", "substrate": {"formula": "FeSe2", "space_group": "Pnnm", "lattice_lengths_A": [4.77, 5.745, 3.572], "face": "(101)", "cells_in_the_ending": 1, "outer_planes_before_relaxing": "Se₂, Fe₂ at 0.6 Å, Se₂ at 1.2 Å, Se₂ at 2.9 Å", "on_the_relaxed_bare_face": "each element's outermost atom lies at a depth of 0.0 Å for Se and 0.7 Å for Fe", "hse06_gap_eV": 1.55, "r2scan_rvv10_gap_without_spin_orbit_coupling_eV": 0.79, "spin_orbit_coupling_included": true, "bare_ionisation_energy_eV": 5.48, "bare_electron_affinity_eV": 3.92}, "film": {"formula": "CdGeAs2", "space_group": "I-42d", "lattice_lengths_A": [5.96, 5.96, 11.266], "face": "(100)", "cells_in_the_ending": 1, "outer_planes_before_relaxing": "As₂, Cd₂Ge₂ at 1.5 Å, As₃ at 2.9 Å (the cut goes through a plane of As₄, and leaves it partly filled, with As₂)", "on_the_relaxed_bare_face": "each element's outermost atom lies at a depth of 0.0 Å for As, 1.6 Å for Ge and 1.7 Å for Cd", "note": "The lattice lengths are the unstrained crystal's, and the bare levels the strained film's.", "hse06_gap_eV": 0.44, "r2scan_rvv10_gap_without_spin_orbit_coupling_eV": 0.15, "spin_orbit_coupling_included": true, "bare_ionisation_energy_eV": null, "bare_electron_affinity_eV": null}, "fit": "1 cell of CdGeAs₂(100) on 2 of FeSe₂(101), with [010] along [10-1], in 68.5 Å² and 160 atoms; the film is strained by +2.0% and +0.0% in the plane and −1.0% along its normal", "values": {"valence_offset_eV": 0.42, "conduction_offset_eV": -0.69, "work_of_separation_J_per_m2": 0.85, "shortest_distance_across_A": 2.34, "interface_dipole_eV": null, "alignment": "straddling (type I), with the lower conduction edge in CdGeAs₂ and the higher valence edge in CdGeAs₂"}, "standard_errors": {}, "definitions": {"valence_offset_eV": "The film's valence edge less the substrate's.", "conduction_offset_eV": "The film's conduction edge less the substrate's.", "work_of_separation_J_per_m2": "The energy to part the interface into two relaxed slabs, with the film still strained.", "shortest_distance_across_A": "The shortest distance between an atom of the substrate and one of the film.", "interface_dipole_eV": "How far joining raises the film's levels against the substrate's, from where a common vacuum level puts them."}, "search": ["the learned potential PET-MAD, with D3's dispersion, relaxed 32 placings of 2 pairs of endings, and has a work of separation of 0.88 J/m² for this one", "FeSe₂ ends, before relaxing and in one cell of its face, in Se₂, Fe₂ at 0.6 Å, Se₂ at 1.2 Å, Se₂ at 2.9 Å", "CdGeAs₂ ends, before relaxing and in one cell of its face, in As₂, Cd₂Ge₂ at 1.5 Å, As₃ at 2.9 Å (the cut goes through a plane of As₄, and leaves it partly filled, with As₂)"], "other_endings": null, "bonding": "shortest distance across 2.34 Å (As–Fe, the film's atom first); contacts within 1.17 times their covalent radii and 0.7 Å of both atoms' shortest: As–Fe 2.9 per nm² at 2.34–2.39 Å, Cd–Se 1.5 per nm² at 3.04 Å", "structure": {"cell_A": [[0.0, 5.959, 0.0], [-11.49, 0.0, 0.0], [0.0, 0.0, 60.48]], "symbols": "Se Se Fe Fe Se Se Se Se Fe Fe Se Se Se Se Fe Fe Se Se Se Se Fe Fe Se Se Se Se Fe Fe Se Se Se Se Fe Fe Se Se Se Se Fe Fe Se Se Se Se Fe Fe Se Se Se Se Fe Fe Se Se Se Se Fe Fe Se Se Se Se Fe Fe Se Se Se Se Fe Fe Se Se Se Se Fe Fe Se Se Se Se Fe Fe Se Se Se Se Fe Fe Se Se Se Se Fe Fe Se Se As As Cd Cd Ge Ge As As As As Cd Cd Ge Ge As As As As Cd Cd Ge Ge As As As As Cd Cd Ge Ge As As As As Cd Cd Ge Ge As As As As Cd Cd Ge Ge As As As As Cd Cd Ge Ge As As As As Cd Cd Ge Ge As As", "substrate_atoms": 96, "positions_from_the_learned_potential_A": [[-3.64, 2.13, 7.25], [-4.99, 5.12, 7.24], [-5.67, 2.99, 7.97], [-2.95, 0.01, 7.97], [-2.11, 3.77, 8.34], [-0.77, 0.79, 8.34], [-3.63, 0.09, 10.09], [-4.99, 3.07, 10.09], [-5.74, 0.93, 10.65], [-2.88, 3.91, 10.65], [-2.12, 1.74, 11.27], [-0.76, 4.72, 11.27], [-3.62, 3.93, 12.9], [-4.99, 0.95, 12.9], [-5.74, 4.74, 13.51], [-2.87, 1.76, 13.51], [-2.12, 5.56, 14.12], [-0.75, 2.58, 14.12], [-3.62, 1.79, 15.76], [-4.99, 4.77, 15.76], [-5.74, 2.6, 16.37], [-2.87, 5.58, 16.37], [-2.12, 3.42, 16.98], [-0.75, 0.44, 16.98], [-3.62, 5.61, 18.62], [-4.99, 2.63, 18.62], [-5.74, 0.46, 19.23], [-2.87, 3.44, 19.23], [-2.12, 1.28, 19.84], [-0.75, 4.26, 19.84], [-3.62, 3.47, 21.48], [-4.99, 0.49, 21.48], [-5.74, 4.28, 22.09], [-2.87, 1.3, 22.09], [-2.12, 5.1, 22.7], [-0.75, 2.12, 22.7], [-3.63, 1.32, 24.34], [-4.99, 4.3, 24.34], [-5.75, 2.14, 24.95], [-2.87, 5.12, 24.96], [-2.12, 2.96, 25.52], [-0.75, 5.94, 25.56], [-3.65, 5.18, 27.27], [-4.98, 2.22, 27.25], [-5.82, 0.05, 27.66], [-2.82, 2.98, 27.66], [-2.15, 0.88, 28.42], [-0.77, 3.77, 28.32], [-9.38, 2.13, 7.25], [-10.74, 5.12, 7.24], [-11.41, 2.99, 7.97], [-8.7, 0.01, 7.97], [-7.86, 3.77, 8.34], [-6.51, 0.79, 8.34], [-9.38, 0.09, 10.09], [-10.73, 3.07, 10.09], [-11.49, 0.93, 10.65], [-8.62, 3.91, 10.65], [-7.86, 1.74, 11.27], [-6.5, 4.72, 11.27], [-9.37, 3.93, 12.9], [-10.74, 0.95, 12.9], [0.0, 4.74, 13.51], [-8.62, 1.76, 13.51], [-7.87, 5.56, 14.12], [-6.5, 2.58, 14.12], [-9.37, 1.79, 15.76], [-10.74, 4.77, 15.76], [0.0, 2.6, 16.37], [-8.62, 5.58, 16.37], [-7.87, 3.42, 16.98], [-6.5, 0.44, 16.98], [-9.37, 5.61, 18.62], [-10.74, 2.63, 18.62], [0.0, 0.46, 19.23], [-8.62, 3.44, 19.23], [-7.87, 1.28, 19.84], [-6.5, 4.26, 19.84], [-9.37, 3.47, 21.48], [-10.74, 0.49, 21.48], [0.0, 4.28, 22.09], [-8.62, 1.3, 22.09], [-7.87, 5.1, 22.7], [-6.5, 2.12, 22.7], [-9.37, 1.34, 24.34], [-10.74, 4.31, 24.34], [-11.49, 2.14, 24.94], [-8.62, 5.13, 24.93], [-7.87, 2.96, 25.55], [-6.51, 5.95, 25.52], [-9.37, 5.22, 27.18], [-10.71, 2.19, 27.23], [-0.02, 5.95, 27.82], [-8.6, 3.07, 27.79], [-7.85, 0.89, 28.41], [-6.46, 3.89, 28.4], [-3.46, 2.94, 53.24], [-5.13, 1.11, 53.04], [-1.57, 2.27, 51.53], [-8.75, 4.23, 51.42], [-6.8, 2.37, 51.61], [-4.17, 4.86, 51.69], [-5.34, 3.5, 50.05], [-8.17, 0.65, 50.4], [-2.4, 0.06, 50.41], [-11.03, 3.36, 50.21], [-6.93, 5.02, 48.71], [-3.8, 1.72, 48.84], [-1.0, 4.82, 48.82], [-9.67, 1.81, 48.84], [-11.09, 0.36, 47.5], [-2.49, 3.51, 47.34], [-8.2, 3.18, 47.34], [-5.34, 0.36, 47.17], [-1.03, 1.86, 45.87], [-9.66, 4.82, 45.87], [-6.78, 1.85, 45.86], [-3.91, 4.84, 45.85], [-5.35, 3.34, 44.55], [-8.23, 0.53, 44.39], [-2.45, 0.2, 44.39], [-11.09, 3.34, 44.22], [-6.78, 4.84, 42.92], [-3.91, 1.84, 42.92], [-1.04, 4.83, 42.91], [-9.65, 1.86, 42.9], [-11.09, 0.36, 41.6], [-2.49, 3.51, 41.44], [-8.2, 3.18, 41.44], [-5.34, 0.36, 41.27], [-1.03, 1.86, 39.97], [-9.66, 4.82, 39.97], [-6.78, 1.85, 39.96], [-3.91, 4.84, 39.96], [-5.35, 3.34, 38.65], [-8.23, 0.53, 38.49], [-2.45, 0.2, 38.49], [-11.09, 3.34, 38.32], [-6.78, 4.84, 37.02], [-3.91, 1.84, 37.02], [-1.04, 4.83, 37.01], [-9.65, 1.86, 37.01], [-11.09, 0.36, 35.7], [-2.49, 3.51, 35.54], [-8.2, 3.18, 35.54], [-5.34, 0.36, 35.37], [-1.25, 1.65, 34.19], [-9.54, 4.93, 34.07], [-6.7, 1.9, 34.04], [-3.94, 4.84, 34.01], [-5.16, 3.24, 32.6], [-8.12, 0.62, 32.54], [-2.51, 0.15, 32.48], [-11.16, 3.21, 32.87], [-6.97, 4.58, 31.26], [-3.0, 2.32, 30.87], [-1.19, 4.37, 31.34], [-9.91, 1.82, 31.33], [-10.88, 5.69, 30.09], [-9.14, 3.71, 29.98]], "relaxed_positions_A": [[-3.64, 2.13, 7.25], [-4.99, 5.12, 7.24], [-5.67, 2.99, 7.97], [-2.95, 0.01, 7.97], [-2.11, 3.77, 8.34], [-0.77, 0.79, 8.34], [-3.63, 0.09, 10.09], [-4.99, 3.07, 10.09], [-5.74, 0.93, 10.65], [-2.88, 3.91, 10.65], [-2.12, 1.74, 11.27], [-0.76, 4.72, 11.27], [-3.62, 3.93, 12.9], [-4.99, 0.95, 12.9], [-5.74, 4.74, 13.51], [-2.87, 1.76, 13.51], [-2.12, 5.56, 14.12], [-0.75, 2.58, 14.12], [-3.62, 1.79, 15.76], [-4.99, 4.77, 15.76], [-5.74, 2.6, 16.37], [-2.87, 5.58, 16.37], [-2.12, 3.42, 16.98], [-0.75, 0.44, 16.98], [-3.62, 5.61, 18.62], [-4.99, 2.63, 18.62], [-5.74, 0.46, 19.23], [-2.87, 3.44, 19.23], [-2.12, 1.28, 19.84], [-0.75, 4.26, 19.84], [-3.62, 3.47, 21.48], [-4.99, 0.49, 21.48], [-5.74, 4.28, 22.09], [-2.87, 1.3, 22.09], [-2.12, 5.1, 22.7], [-0.75, 2.12, 22.7], [-3.63, 1.33, 24.34], [-4.99, 4.31, 24.34], [-5.75, 2.14, 24.94], [-2.86, 5.12, 24.96], [-2.11, 2.98, 25.52], [-0.75, 5.96, 25.56], [-3.65, 5.2, 27.26], [-4.97, 2.23, 27.25], [-5.81, 0.06, 27.64], [-2.82, 3.0, 27.65], [-2.13, 0.93, 28.41], [-0.77, 3.8, 28.32], [-9.38, 2.13, 7.25], [-10.74, 5.12, 7.24], [-11.41, 2.99, 7.97], [-8.7, 0.01, 7.97], [-7.86, 3.77, 8.34], [-6.51, 0.79, 8.34], [-9.38, 0.09, 10.09], [-10.73, 3.07, 10.09], [-11.49, 0.93, 10.65], [-8.62, 3.91, 10.65], [-7.86, 1.74, 11.27], [-6.5, 4.72, 11.27], [-9.37, 3.93, 12.9], [-10.74, 0.95, 12.9], [0.0, 4.74, 13.51], [-8.62, 1.76, 13.51], [-7.87, 5.56, 14.12], [-6.5, 2.58, 14.12], [-9.37, 1.79, 15.76], [-10.74, 4.77, 15.76], [0.0, 2.6, 16.37], [-8.62, 5.58, 16.37], [-7.87, 3.42, 16.98], [-6.5, 0.44, 16.98], [-9.37, 5.61, 18.62], [-10.74, 2.63, 18.62], [0.0, 0.46, 19.23], [-8.62, 3.44, 19.23], [-7.87, 1.28, 19.84], [-6.5, 4.26, 19.84], [-9.37, 3.47, 21.48], [-10.74, 0.49, 21.48], [0.0, 4.28, 22.09], [-8.62, 1.3, 22.09], [-7.87, 5.1, 22.7], [-6.5, 2.12, 22.7], [-9.37, 1.35, 24.33], [-10.74, 4.32, 24.34], [-11.49, 2.15, 24.95], [-8.62, 5.14, 24.92], [-7.86, 2.98, 25.54], [-6.51, 5.97, 25.52], [-9.36, 5.23, 27.16], [-10.71, 2.2, 27.23], [-0.02, 5.97, 27.81], [-8.6, 3.1, 27.77], [-7.85, 0.91, 28.41], [-6.48, 3.95, 28.35], [-3.48, 2.88, 53.27], [-5.16, 1.05, 53.07], [-1.59, 2.21, 51.56], [-8.78, 4.18, 51.45], [-6.83, 2.31, 51.64], [-4.19, 4.8, 51.72], [-5.36, 3.45, 50.08], [-8.19, 0.6, 50.43], [-2.42, 0.0, 50.44], [-11.05, 3.31, 50.24], [-6.95, 4.96, 48.74], [-3.82, 1.67, 48.87], [-1.02, 4.77, 48.85], [-9.69, 1.76, 48.87], [-11.11, 0.31, 47.53], [-2.51, 3.45, 47.37], [-8.22, 3.13, 47.37], [-5.37, 0.31, 47.2], [-1.05, 1.81, 45.9], [-9.68, 4.77, 45.9], [-6.8, 1.79, 45.89], [-3.93, 4.78, 45.88], [-5.37, 3.29, 44.58], [-8.26, 0.47, 44.42], [-2.48, 0.15, 44.42], [-11.11, 3.29, 44.25], [-6.8, 4.79, 42.95], [-3.93, 1.79, 42.95], [-1.06, 4.77, 42.94], [-9.67, 1.8, 42.93], [-11.11, 0.31, 41.63], [-2.51, 3.45, 41.47], [-8.22, 3.13, 41.47], [-5.37, 0.31, 41.3], [-1.05, 1.81, 40.0], [-9.68, 4.77, 40.0], [-6.8, 1.79, 39.99], [-3.93, 4.78, 39.98], [-5.37, 3.29, 38.68], [-8.26, 0.47, 38.52], [-2.48, 0.15, 38.52], [-11.11, 3.29, 38.35], [-6.8, 4.79, 37.05], [-3.93, 1.79, 37.05], [-1.06, 4.77, 37.04], [-9.67, 1.8, 37.04], [-11.11, 0.31, 35.73], [-2.51, 3.45, 35.57], [-8.22, 3.13, 35.57], [-5.37, 0.31, 35.4], [-1.27, 1.6, 34.21], [-9.57, 4.87, 34.08], [-6.73, 1.84, 34.08], [-3.96, 4.79, 34.06], [-5.21, 3.19, 32.65], [-8.13, 0.57, 32.57], [-2.52, 0.06, 32.51], [-11.19, 3.15, 32.86], [-7.0, 4.53, 31.29], [-3.05, 2.27, 31.06], [-1.22, 4.29, 31.32], [-9.9, 1.77, 31.35], [-10.88, 5.66, 30.09], [-9.13, 3.66, 29.99]], "largest_force_eV_per_A": 0.017}, "notes_on_the_results": {"warnings": ["CdGeAs₂'s bare levels, and so the dipole, are those of its partly filled plane, and may be far from a real surface's. So may the line-up, where the crystals hardly bond.", "The comparison with measurements had no search of the whole zone, and took every spin–orbit shift from r²SCAN, so it doesn't test how the edges of FeSe₂ and CdGeAs₂ are found here."], "why_null": "Values of bare_ionisation_energy_eV, bare_electron_affinity_eV, interface_dipole_eV and other_endings that aren't known to be sound are left out."}, "run_times": ["structure search with the learned potential PET-MAD and D3 (160 atoms): 343 s on 16 vCPUs (AMD EPYC).", "r²SCAN+rVV10 potentials and edges of a bulk crystal in our DFT code, 2 runs (6 to 8 atoms): 6 to 8 s each on 16 vCPUs (AMD EPYC).", "HSE06 band edges of a bulk crystal in our DFT code, 2 runs (6 to 8 atoms): 12 to 21 s each on 16 vCPUs (AMD EPYC).", "r²SCAN+rVV10 relaxation of a slab in our DFT code, 5 runs (64 to 160 atoms): 137 to 1,955 s each on 16 vCPUs (Intel Xeon).", "r²SCAN+rVV10 single point of a slab in our DFT code, 5 runs (64 to 160 atoms): 56 to 736 s each on 16 vCPUs (Intel Xeon).", "HSE06 band edges of FeSe₂, at listed points and over the zone, in our DFT code (6 atoms): 11 s on 16 vCPUs (AMD EPYC).", "HSE06 band edges of CdGeAs₂, at listed points and over the zone, in our DFT code (8 atoms): 14 s on 16 vCPUs (Intel Xeon).", "HSE06 band edges of CdGeAs₂ over the zone, without and with spin–orbit coupling, each started from r²SCAN, in our DFT code (8 atoms): 160 s on 16 vCPUs (Intel Xeon)."]}